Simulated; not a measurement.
{"formula": "Fr2NiP2", "space_group": "Cmcm", "property": "effective masses", "method": {"name": "r²SCAN+rVV10 without spin–orbit coupling or phonons, as the bare bands' conductivity masses, averaged over each edge's carriers at 300 K", "program": "The DFT code and BoltzTraP2 26.3.1", "known_error": "We have no test on the edges of a gap that may lie between d levels, whose masses depend strongly on the functional."}, "notes": ["A carrier's mass is the harmonic mean over directions.", "The distance to the next band is the least at one k-point, among the states within 0.1 eV of the edge.", "Values are capped at 50 mₑ. A heavier mass is only rough, and the interpolation's noise can make it far too light.", "Coordinates of k are in the reciprocal axes of the conventional cell.", "The remaining notes are on the crystal's structure and ground state.", "Nearly all the compounds of Fr from which the hull is built are copies of like elements' compounds, so a missing competing phase is likelier than usual."], "caution": "Some of these results are doubtful; see the notes after them.", "structure": {"cell": {"a": 7.045, "b": 14.691, "c": 5.93}, "sites": [["Fr", "4c", 0, 0.2134, 0.25], ["Fr", "4c", 0, 0.5907, 0.25], ["Ni", "4a", 0, 0, 0], ["P", "8g", 0.1543, 0.9134, 0.25]], "relaxed_in": "r²SCAN+rVV10", "starting_structure": "a guess, made by putting other elements into another crystal's structure, with its cell estimated from like compounds, by learned potentials and a fit to DFT's volumes"}, "values": {"electron_mass_mₑ": 0.67, "electron_masses_by_direction_mₑ": {"along a": 0.57, "along c": 0.7, "along b": 0.77}, "electron_density_of_states_mass_mₑ": 1.6, "effective_density_of_conduction_states_at_300_K_per_cm3": 5.2e+19, "conduction_bottom_at": "near k = (0.37, 1, 0.28)", "distance_to_the_next_conduction_band_eV": 0.39, "hole_mass_mₑ": 2.6, "hole_masses_by_direction_mₑ": {"along c": 0.93, "along a": 18, "along b": "over 50"}, "hole_density_of_states_mass_mₑ": 5.6, "effective_density_of_valence_states_at_300_K_per_cm3": 3.3e+20, "valence_top_at": "Γ", "distance_to_the_next_valence_band_eV": 0.41}, "ground_state": {"method": "r²SCAN+rVV10", "program": "dft", "energy_above_hull_meV_per_atom": 0, "magnetic_order": "none"}, "notes_on_the_results": {"notes": ["Holes, whose edge lies at Γ: 0.93 mₑ along c, 17.6 along a and 160 along b, with a harmonic mean of 2.64. Their density-of-states mass, with all bands and valleys, is 5.60 mₑ. At the edge's own wavevector, the next band lies 0.72 eV lower. Among the states within 0.1 eV of the edge, that vertical distance falls to about 0.41 eV.", "HSE06 puts the valence top at zone-boundary point k = (0, 0, 0.5), so the holes' masses may differ from these.", "The gap of these bands, 0.67 eV, is well under HSE06's with spin–orbit coupling, 1.51, but HSE06 can overstate the gaps of such compounds, so either may be the nearer.", "The remaining notes are on the crystal's structure and ground state.", "At its size, the gap in r²SCAN+rVV10 is typically 20 to 40% too narrow, by our tests, and can be under half the real one."]}, "run_times": {"this_property": ["r²SCAN+rVV10 single point with band energies, 6 runs (10 atoms, 90 k-points): from 26 s (bands at 222 k-points) to 66 s (bands at 255 k-points) on 16 vCPUs (Intel Xeon), summing to 3.8 min.", "r²SCAN+rVV10 single point with band energies (10 atoms, 90 k-points, bands at 1 k-point): 54 s on 4 vCPUs (Intel Xeon).", "BoltzTraP2, band interpolation and Boltzmann transport (10 atoms, 5 bands, 524 irreducible k-points): 12 s on 4 vCPUs (AMD EPYC).", "Together these used 66 vCPU-minutes."]}}